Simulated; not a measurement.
{"material": "Pbcn V₂C(010) on R-3m SrCN₂(11-20)", "family": "metals on semiconductors and insulators", "design": {"substrate": "SrCN2", "film": "V2C", "fit": 1}, "method": "One abrupt interface between two stoichiometric slabs in vacuum, at 0 K, with the film strained to the substrate. Indices are on the axes of each space group's standard setting. Each crystal was relaxed beforehand in r²SCAN+rVV10 in VASP. The learned potential PET-MAD ranked its faces and endings, and with D3 chose the arrangement, and but for magnetic metals and some other magnets set the film's thinning and inner displacements and each slab's far face, which DFT holds as they are. r²SCAN+rVV10 in our DFT code (PAW, 480 eV, dipole correction) relaxed up to 6 Å on each side of the interface, and the same atoms of each slab alone, for up to three pairs of endings. The values are those of the pair with the highest work of separation less the cost of its two cuts, which is the potential's less what the bare slabs gain in DFT. Band edges are those of the unstrained bulk crystals in HSE06, plus any spin–orbit shift from r²SCAN in VASP, lined up by the atoms' potentials in each slab's middle, and followed to the interface along any field there.", "check_against_measurements": {"summary": "The barriers were compared with published measurements on 249 pairs, whatever face was measured and with a pair's two barriers related by its measured gap, and were 0.45 eV off for electrons and 0.53 for holes (root mean square), with the largest misses on wide gaps. Their differences between two substrates under one metal beat predicting none, though for electrons only narrowly without the gaps of over 5 eV, but those between two metals on one substrate didn't: they were 0.44 eV off against 0.38, though 70% of those measured at 0.2 eV or more had the right sign. The works were compared with those of 62 pairs, mostly from liquid drops on ceramics or glass and then raised by 28% (the median by which the solid metals' calculated surface energies exceed their liquids' measured surface tensions), and were 0.76 J/m² too high on average, most of all on nitrides, SiC and diamond, and their differences were worse than predicting none (1.04 against 0.54 J/m²). The dipole is unchecked. Where two metals' barriers were calculated to differ by 0.65 eV or more, the measured difference was typically a third of that, so a ranking of metals is the calculation's, and may not hold in real contacts. The 25 electron barriers that were calculated at 0.6 eV or less, with 1.5 eV or more for holes, were 0.5 eV too low on average. About a fifth of the library was added after this comparison: most of its magnets, ordered alloys and semimetals, every crystal of over 24 atoms, and those with Pr, Nd or a noble gas. Eleven electron barriers with those metals, seven of them Cr's, were then 0.77 eV off, or 0.43 without Cr on BN, which was 2.2 eV too low. Three more were stopped unfinished.", "properties": {"electron barrier": {"bar": "missed, with an error in a change of substrate of 0.63 eV, against a bar of 0.40 and 1.31 for predicting no change", "least_change_taken_as_resolved": "0.65 eV"}, "hole barrier": {"bar": "missed, with an error in a change of substrate of 0.80 eV, against a bar of 0.40 and 1.71 for predicting no change", "least_change_taken_as_resolved": "0.8 eV"}}, "failed": {"a barrier's change between two metals on one substrate": "an error of 0.44 eV, against a bar of 0.40 and 0.38 for predicting no change", "work of separation": "an error in a change of 1.04 J/m², against a bar of 0.45 and 0.54 for predicting no change"}}, "known_limit": "Against measurements of liquid metals on crystals with a gap, this method's works of separation did worse than predicting no change. They are those of ideal, clean faces, and can be many times the measured ones, above all on diamond, SiC and nitrides. Our DFT code often warns that a k-mesh, which is shifted off Γ, lacks the crystal's symmetry. For 107 bulk crystals with that warning, the HSE06 gaps were within 0.1 eV of VASP's. Its effect on the slabs is untested.", "warnings": ["Nothing tests how far the two crystals would react in time, or whether this interface could be grown. Other faces, endings or oxygen contents can give very different values."], "caution": "Some of these results are doubtful; see the notes after them.", "substrate": {"formula": "SrCN2", "space_group": "R-3m", "lattice_lengths_A": [3.952, 3.952, 15.122], "face": "(11-20)", "cells_in_the_ending": 1, "outer_planes_before_relaxing": "SrCN₂, SrCN₂ at 2.0 Å", "on_the_relaxed_bare_face": "each element's outermost atom lies at a depth of 0.0 Å for C, 0.0 Å for N and 0.0 Å for Sr", "hse06_gap_eV": 4.41, "r2scan_rvv10_gap_without_spin_orbit_coupling_eV": 3.46, "spin_orbit_coupling_included": true, "bare_ionisation_energy_eV": 4.81, "bare_electron_affinity_eV": 0.4}, "film": {"formula": "V2C", "space_group": "Pbcn", "lattice_lengths_A": [4.504, 5.737, 4.997], "face": "(010)", "cells_in_the_ending": 1, "outer_planes_before_relaxing": "V₂C, V₂C at 1.5 Å, V₂C at 2.9 Å", "on_the_relaxed_bare_face": "each element's outermost atom lies at a depth of 0.0 Å for C and 0.2 Å for V", "note": "The lattice lengths are the unstrained crystal's, and the bare levels the strained film's.", "bare_work_function_eV": 3.74}, "fit": "3 cells of V₂C(010) on 2 of SrCN₂(11-20), with [10-1] along [2-201], in 69.0 Å² and 170 atoms; the film is strained by +1.3% and +0.9% in the plane and −0.8% along its normal", "values": {"electron_barrier_eV": 1.71, "hole_barrier_eV": 2.7, "work_of_separation_J_per_m2": 1.6, "shortest_distance_across_A": 1.99, "interface_dipole_eV": 1.63}, "standard_errors": {}, "definitions": {"electron_barrier_eV": "The substrate's conduction edge less the Fermi level.", "hole_barrier_eV": "The Fermi level less the substrate's valence edge.", "work_of_separation_J_per_m2": "The energy to part the interface into two relaxed slabs, with the film still strained.", "shortest_distance_across_A": "The shortest distance between an atom of the substrate and one of the film.", "interface_dipole_eV": "How far joining raises the film's levels against the substrate's, from where a common vacuum level puts them."}, "search": ["the learned potential PET-MAD, with D3's dispersion, relaxed 32 placings of 2 pairs of endings, and has a work of separation of 1.72 J/m² for this one", "SrCN₂ ends, before relaxing and in one cell of its face, in SrCN₂, SrCN₂ at 2.0 Å", "V₂C ends, before relaxing and in one cell of its face, in V₂C, V₂C at 1.5 Å, V₂C at 2.9 Å"], "other_endings": ["in the same DFT with V₂C ending in V₂C, V₂C at 1.4 Å, V₂C at 2.9 Å, which ranks 0.20 J/m² behind: electron barrier 1.89 eV, hole barrier 2.52 eV, dipole +1.29 eV and work of separation 1.49 J/m², with a bare work function of 3.58 eV for V₂C and V–N nearest across (its joined cell's furthest atom, of N, moved 1.48 Å; less sure, for a rearranged joined cell)"], "bonding": "shortest distance across 1.99 Å (V–N, the film's atom first); contacts within 1.17 times their covalent radii and 0.7 Å of both atoms' shortest: V–N 5.8 per nm² at 1.99–2.06 Å, V–C 5.8 per nm² at 2.06–2.47 Å, C–Sr 4.3 per nm² at 2.67–3.08 Å, V–Sr 4.3 per nm² at 3.02–3.60 Å", "structure": {"cell_A": [[2.71, 6.236, 0.0], [-8.356, 6.236, 0.0], [0.0, 0.0, 46.08]], "symbols": "Sr C N N Sr C N N Sr C N N Sr C N N Sr C N N Sr C N N Sr C N N Sr C N N Sr C N N Sr C N N Sr C N N Sr C N N Sr C N N Sr C N N Sr C N N Sr C N N Sr C N N Sr C N N Sr C N N Sr C N N V V C C V V V V C C V V V V C C V V V V C C V V V V C C V V V V C C V V V V C C V V V V C C V V V V C C V V V V C C V V V V C C V V V V C C V V V V C C V V V V C C V V V V C C V V", "substrate_atoms": 80, "positions_from_the_learned_potential_A": [[-1.39, 3.13, 6.89], [-0.04, 6.25, 6.8], [0.98, 6.94, 6.81], [-1.05, 5.56, 6.83], [-8.35, 6.24, 8.61], [-6.99, 9.36, 8.71], [-3.05, 3.63, 8.7], [0.25, 2.61, 8.72], [-1.41, 3.12, 10.71], [-0.05, 6.24, 10.66], [1.07, 6.74, 10.65], [-1.18, 5.73, 10.67], [-0.0, 0.0, 12.66], [1.36, 3.12, 12.66], [-3.06, 3.63, 12.66], [0.23, 2.61, 12.66], [-1.41, 3.12, 14.63], [-0.06, 6.24, 14.63], [1.07, 6.74, 14.63], [-1.18, 5.73, 14.63], [-0.0, 0.0, 16.61], [1.36, 3.12, 16.61], [-3.06, 3.63, 16.61], [0.23, 2.61, 16.61], [-1.41, 3.12, 18.59], [-0.06, 6.24, 18.59], [1.07, 6.74, 18.59], [-1.18, 5.73, 18.59], [2.61, 6.25, 20.58], [1.31, 3.12, 20.61], [-3.01, 3.57, 20.72], [0.2, 2.6, 20.68], [-1.27, 3.24, 22.74], [-0.16, 6.35, 22.69], [0.98, 6.82, 22.77], [-1.28, 5.86, 22.59], [-3.5, 6.35, 24.1], [-1.27, 9.18, 24.65], [-3.22, 3.91, 24.53], [0.82, 3.59, 24.44], [-4.21, 9.37, 6.89], [-5.57, 6.25, 6.8], [-4.56, 6.94, 6.81], [-6.58, 5.56, 6.83], [-2.81, 6.24, 8.61], [-4.16, 3.12, 8.71], [-5.87, 9.87, 8.7], [-2.57, 8.85, 8.72], [-4.23, 9.35, 10.71], [-5.59, 6.24, 10.66], [-4.46, 6.74, 10.65], [-6.71, 5.73, 10.67], [-2.82, 6.24, 12.66], [-4.18, 3.12, 12.66], [-5.88, 9.86, 12.66], [-2.59, 8.85, 12.66], [-4.23, 9.35, 14.63], [-5.59, 6.24, 14.63], [-4.47, 6.74, 14.63], [-6.71, 5.73, 14.63], [-2.82, 6.24, 16.61], [-4.18, 3.12, 16.61], [-5.88, 9.86, 16.61], [-2.59, 8.85, 16.61], [-4.23, 9.35, 18.59], [-5.59, 6.24, 18.59], [-4.47, 6.74, 18.59], [-6.71, 5.73, 18.59], [-2.8, 6.2, 20.47], [-4.14, 3.09, 20.69], [-5.94, 9.89, 20.56], [-2.56, 8.85, 20.66], [-4.37, 9.21, 22.39], [-5.87, 6.09, 22.31], [-4.85, 6.67, 21.96], [-6.89, 5.51, 22.67], [-5.81, 12.06, 24.56], [-6.61, 9.02, 24.86], [-5.57, 8.29, 24.57], [-2.03, 8.21, 24.58], [-2.01, 2.68, 39.09], [-7.67, 7.19, 39.09], [-5.78, 7.03, 39.28], [-0.66, 1.82, 37.9], [0.38, 3.55, 37.83], [-5.47, 8.42, 37.83], [-7.74, 7.39, 36.46], [-1.94, 2.51, 36.46], [-6.72, 9.1, 36.39], [-5.37, 12.22, 35.03], [-5.45, 8.44, 34.97], [0.36, 3.53, 34.97], [-1.94, 2.5, 33.63], [-7.74, 7.4, 33.63], [-5.78, 7.03, 33.59], [-0.66, 1.83, 32.19], [0.37, 3.56, 32.13], [-5.46, 8.42, 32.14], [-7.75, 7.38, 30.8], [-1.94, 2.51, 30.8], [-6.73, 9.1, 30.74], [-5.37, 12.22, 29.37], [-5.44, 8.44, 29.32], [0.36, 3.52, 29.29], [-1.92, 2.61, 27.93], [-7.76, 7.39, 27.95], [-5.76, 7.1, 27.85], [-0.67, 1.78, 26.5], [0.47, 3.36, 26.39], [-5.46, 8.55, 26.48], [-3.9, 6.84, 39.09], [-1.19, 5.11, 39.09], [0.69, 4.95, 39.28], [-2.54, 5.98, 37.9], [-1.5, 7.7, 37.83], [1.01, 6.34, 37.83], [-1.27, 5.31, 36.46], [-3.82, 6.67, 36.46], [-0.25, 7.03, 36.39], [-1.6, 3.91, 35.03], [1.02, 6.36, 34.97], [-1.52, 7.69, 34.97], [-3.82, 6.65, 33.63], [-1.27, 5.32, 33.63], [0.69, 4.95, 33.59], [-2.54, 5.99, 32.19], [-1.51, 7.72, 32.13], [1.01, 6.34, 32.14], [-1.27, 5.29, 30.82], [-3.81, 6.68, 30.82], [-0.25, 7.02, 30.74], [-1.62, 3.92, 29.41], [1.01, 6.29, 29.33], [-1.46, 7.67, 29.26], [-3.77, 6.69, 27.98], [-1.31, 5.28, 27.99], [0.67, 4.84, 27.79], [-2.52, 5.98, 26.56], [-1.6, 7.65, 26.51], [0.72, 6.66, 26.92], [-5.78, 11.0, 39.09], [-3.08, 9.27, 39.09], [-1.19, 9.1, 39.28], [-4.42, 10.14, 37.9], [-6.09, 5.63, 37.83], [-3.59, 4.26, 37.83], [-3.15, 9.47, 36.46], [-5.7, 10.82, 36.46], [-4.84, 4.95, 36.39], [-3.48, 8.06, 35.03], [-3.57, 4.28, 34.97], [-6.11, 5.61, 34.97], [-5.7, 10.81, 33.63], [-3.15, 9.48, 33.63], [-1.19, 9.1, 33.59], [-4.43, 10.14, 32.19], [-6.1, 5.64, 32.13], [-3.58, 4.26, 32.14], [-3.15, 9.46, 30.8], [-5.69, 10.82, 30.8], [-4.84, 4.95, 30.74], [-3.45, 8.05, 29.41], [-3.62, 4.3, 29.27], [-6.11, 5.67, 29.34], [-5.69, 10.81, 27.97], [-3.17, 9.4, 27.95], [-1.19, 9.1, 27.85], [-4.42, 10.23, 26.54], [-5.84, 5.37, 26.85], [-3.47, 4.31, 26.52]], "relaxed_positions_A": [[-1.39, 3.13, 6.89], [-0.04, 6.25, 6.8], [0.98, 6.94, 6.81], [-1.05, 5.56, 6.83], [-8.35, 6.24, 8.61], [-6.99, 9.36, 8.71], [-3.05, 3.63, 8.7], [0.25, 2.61, 8.72], [-1.41, 3.12, 10.71], [-0.05, 6.24, 10.66], [1.07, 6.74, 10.65], [-1.18, 5.73, 10.67], [0.0, 0.0, 12.66], [1.36, 3.12, 12.66], [-3.06, 3.63, 12.66], [0.23, 2.61, 12.66], [-1.41, 3.12, 14.63], [-0.06, 6.24, 14.63], [1.07, 6.74, 14.63], [-1.18, 5.73, 14.63], [0.0, 0.0, 16.61], [1.36, 3.12, 16.61], [-3.06, 3.63, 16.61], [0.23, 2.61, 16.61], [-1.41, 3.12, 18.59], [-0.06, 6.24, 18.59], [1.07, 6.74, 18.59], [-1.18, 5.73, 18.59], [2.6, 6.28, 20.6], [1.29, 3.14, 20.58], [-3.02, 3.58, 20.66], [0.18, 2.63, 20.65], [-1.3, 3.25, 22.81], [-0.14, 6.33, 22.6], [1.0, 6.81, 22.67], [-1.26, 5.83, 22.52], [-3.61, 6.41, 24.17], [-1.26, 9.14, 24.58], [-3.35, 3.97, 24.48], [0.85, 3.55, 24.34], [-4.21, 9.37, 6.89], [-5.57, 6.25, 6.8], [-4.56, 6.94, 6.81], [-6.58, 5.56, 6.83], [-2.81, 6.24, 8.61], [-4.16, 3.12, 8.71], [-5.87, 9.87, 8.7], [-2.57, 8.85, 8.72], [-4.23, 9.35, 10.71], [-5.59, 6.24, 10.66], [-4.46, 6.74, 10.65], [-6.71, 5.73, 10.67], [-2.82, 6.24, 12.66], [-4.18, 3.12, 12.66], [-5.88, 9.86, 12.66], [-2.59, 8.85, 12.66], [-4.23, 9.35, 14.63], [-5.59, 6.24, 14.63], [-4.47, 6.74, 14.63], [-6.71, 5.73, 14.63], [-2.82, 6.24, 16.61], [-4.18, 3.12, 16.61], [-5.88, 9.86, 16.61], [-2.59, 8.85, 16.61], [-4.23, 9.35, 18.59], [-5.59, 6.24, 18.59], [-4.47, 6.74, 18.59], [-6.71, 5.73, 18.59], [-2.78, 6.21, 20.5], [-4.15, 3.1, 20.65], [-5.95, 9.9, 20.51], [-2.58, 8.86, 20.62], [-4.38, 9.25, 22.4], [-5.87, 6.13, 22.25], [-4.84, 6.7, 21.9], [-6.9, 5.56, 22.61], [-5.82, 12.07, 24.54], [-6.56, 8.99, 24.77], [-5.52, 8.24, 24.51], [-1.88, 8.08, 24.54], [-1.98, 2.66, 39.07], [-7.64, 7.16, 39.07], [-5.75, 7.0, 39.26], [-0.63, 1.8, 37.88], [0.41, 3.52, 37.81], [-5.44, 8.39, 37.81], [-7.71, 7.36, 36.44], [-1.91, 2.48, 36.44], [-6.69, 9.08, 36.37], [-5.34, 12.2, 35.01], [-5.42, 8.41, 34.95], [0.39, 3.51, 34.95], [-1.91, 2.47, 33.61], [-7.72, 7.37, 33.61], [-5.75, 7.0, 33.57], [-0.63, 1.8, 32.17], [0.4, 3.53, 32.11], [-5.43, 8.39, 32.11], [-7.72, 7.35, 30.77], [-1.92, 2.49, 30.78], [-6.7, 9.08, 30.72], [-5.34, 12.2, 29.33], [-5.41, 8.41, 29.31], [0.4, 3.52, 29.27], [-1.88, 2.53, 27.97], [-7.71, 7.35, 27.89], [-5.73, 7.09, 27.83], [-0.66, 1.81, 26.45], [0.53, 3.33, 26.33], [-5.5, 8.55, 26.47], [-3.87, 6.82, 39.07], [-1.17, 5.08, 39.07], [0.72, 4.92, 39.26], [-2.51, 5.96, 37.88], [-1.47, 7.68, 37.81], [1.03, 6.32, 37.81], [-1.24, 5.28, 36.44], [-3.79, 6.64, 36.44], [-0.22, 7.0, 36.37], [-1.57, 3.88, 35.01], [1.05, 6.34, 34.95], [-1.49, 7.67, 34.95], [-3.79, 6.63, 33.61], [-1.24, 5.3, 33.61], [0.72, 4.92, 33.57], [-2.52, 5.96, 32.17], [-1.48, 7.69, 32.11], [1.04, 6.31, 32.11], [-1.24, 5.26, 30.8], [-3.79, 6.66, 30.79], [-0.22, 7.0, 30.72], [-1.59, 3.9, 29.37], [1.02, 6.27, 29.3], [-1.43, 7.65, 29.23], [-3.76, 6.65, 27.95], [-1.27, 5.27, 27.96], [0.69, 4.81, 27.75], [-2.5, 5.96, 26.56], [-1.54, 7.6, 26.49], [0.8, 6.64, 26.88], [-5.75, 10.97, 39.07], [-3.05, 9.24, 39.07], [-1.16, 9.08, 39.26], [-4.4, 10.12, 37.88], [-6.06, 5.6, 37.81], [-3.56, 4.24, 37.81], [-3.12, 9.44, 36.44], [-5.67, 10.8, 36.44], [-4.81, 4.92, 36.37], [-3.46, 8.04, 35.01], [-3.54, 4.26, 34.95], [-6.08, 5.59, 34.95], [-5.67, 10.79, 33.61], [-3.12, 9.45, 33.61], [-1.16, 9.08, 33.57], [-4.4, 10.12, 32.17], [-6.07, 5.61, 32.11], [-3.55, 4.23, 32.11], [-3.12, 9.43, 30.78], [-5.67, 10.8, 30.77], [-4.81, 4.93, 30.72], [-3.42, 8.03, 29.36], [-3.6, 4.28, 29.24], [-6.06, 5.64, 29.3], [-5.69, 10.82, 27.91], [-3.15, 9.41, 27.96], [-1.16, 9.08, 27.8], [-4.39, 10.17, 26.49], [-5.89, 5.35, 26.83], [-3.47, 4.31, 26.51]], "largest_force_eV_per_A": 0.063}, "notes_on_the_results": {"warnings": ["The joined cell has rearranged, moving an atom of N in SrCN₂ by 1.7 Å, and another search could end elsewhere."]}, "run_times": ["structure search with the learned potential PET-MAD and D3 (170 atoms): 604 s on 16 vCPUs (AMD EPYC).", "r²SCAN+rVV10 potentials and edges of a bulk crystal in our DFT code (4 atoms): 8 s on 16 vCPUs (AMD EPYC).", "HSE06 band edges of a bulk crystal in our DFT code (4 atoms): 6 s on 16 vCPUs (AMD EPYC).", "r²SCAN+rVV10 relaxation of a slab in our DFT code, 6 runs (80 to 170 atoms): 136 to 2,066 s each on 16 vCPUs (AMD EPYC).", "r²SCAN+rVV10 single point of a slab in our DFT code, 2 runs (170 atoms): 186 to 518 s each on 60 vCPUs (AMD EPYC, Intel Xeon).", "r²SCAN+rVV10 single point of a slab in our DFT code, 3 runs (80 to 90 atoms): 63 to 361 s each on 16 vCPUs (AMD EPYC, Intel Xeon)."]}